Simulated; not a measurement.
{"formula": "Zr4SnSb7", "space_group": "Pm", "property": "orbital make-up of the electronic states", "method": {"name": "r²SCAN, with Löwdin's projections of the states", "program": "our DFT code", "known_error": "In our tests on 61 crystals, our DFT code and VASP agreed within 0.05 eV on a centre and 1 point on a share nine times in ten, but another choice of orbitals often changes a share by 10 to 60% of itself, and typically moves a centre by 0.1 eV, or by 0.3 for an early metal's d and 0.7 for a metal's p."}, "notes": ["Our DFT code projects the states on free atoms' orbitals, made orthogonal by Löwdin's method, and our own script averages over energy, so counts and shares are approximate.", "A shell's centre is the mean energy of the middle 80% of its filled states, over all its element's atoms, and its marks are the means around their 10% and 90% points. Its count includes its share of the bonds, so a formally empty shell has one too.", "Energies are from the Fermi level, and states are counted down to −17 eV. A shell may have gaps between its marks, so its centre is a mean and needn't be a level. Weight in a distant band can pull a mark far out, and the centre too.", "Densities of states are of both spins, and are converged to about 5%, except beside narrow peaks and in dips. Those at the Fermi level are averaged over about 0.1 eV, so beside a steep edge they take in its tail.", "The rest of the states lies in shells that aren't named, such as most elements' outer s, or in no orbital, as between the atoms. Most metals' empty p shells aren't projected on, so their neighbours' counts and shares take in part of that weight.", "These states are calculated without spin–orbit coupling, which would split Sb 5p and Sn 5p."], "values": {"filled_shells": {"Zr 4d": {"electrons_per_atom": 3.2, "centre_eV": -2.28, "lower_mark_eV": -6.8, "upper_mark_eV": -0.6}, "Sn 5s": {"electrons_per_atom": 1.4, "centre_eV": -7.46, "lower_mark_eV": -11.0, "upper_mark_eV": -2.7}, "Sn 5p": {"electrons_per_atom": 2.6, "centre_eV": -3.38, "lower_mark_eV": null, "upper_mark_eV": -1.0}, "Sb 5s": {"electrons_per_atom": 1.6, "centre_eV": -9.58, "lower_mark_eV": -11.6, "upper_mark_eV": -5.4}, "Sb 5p": {"electrons_per_atom": 3.4, "centre_eV": -3.16, "lower_mark_eV": -6.6, "upper_mark_eV": -1.1}}, "states_at_the_fermi_level_per_eV_per_atom": 0.27, "mean_states_per_eV_per_atom_in_ranges_from_the_fermi_level": {"−1.5 to 0 eV": 0.52, "−0.3 to 0 eV": 0.28, "0 to 0.3 eV": 0.19, "0 to 1.5 eV": 0.44}, "shares_at_the_fermi_level_percent": {"Zr 4d": 49, "Sb 5p": 37, "Sb 5s": 5, "Sn 5p": 3, "Sn 5s": 1, "the rest": 5}, "states_at_the_fermi_level_per_eV_per_atom_of_its_element": {"Zr 4d": 0.39, "Sn 5s": 0.035, "Sn 5p": 0.099, "Sb 5s": 0.023, "Sb 5p": 0.17}}, "structure": {"cell": {"a": 7.401, "b": 4.017, "c": 9.76, "beta": 90}, "sites": [["Zr", "1a", 0, 0, 0], ["Zr", "1a", 0.5003, 0, 0.1807], ["Zr", "1b", 0.0231, 0.5, 0.5035], ["Zr", "1b", 0.5246, 0.5, 0.6759], ["Sn", "1a", 0.3967, 0, 0.8869], ["Sb", "1a", 0.3326, 0, 0.4891], ["Sb", "1a", 0.8332, 0, 0.6922], ["Sb", "1a", 0.8952, 0, 0.2949], ["Sb", "1b", 0.139, 0.5, 0.7969], ["Sb", "1b", 0.1911, 0.5, 0.1892], ["Sb", "1b", 0.6317, 0.5, 0.3854], ["Sb", "1b", 0.6846, 0.5, 0.9878]], "relaxed_in": "r²SCAN", "starting_structure": "a guess, made by putting other elements into another crystal's structure, and relaxing or resizing it with learned potentials"}, "ground_state": {"method": "r²SCAN", "program": "our DFT code", "energy_above_hull_meV_per_atom": 0, "magnetic_order": "none"}, "notes_on_the_results": {"notes": ["Part of Sn 5p lies far down, among the s bands, which pull its lower mark down to −9.0 eV, so that isn't given as a value.", "Within 1.5 eV of the Fermi level the density of states, per eV and atom and averaged over about 0.1 eV, is highest (1.04) at the upper end of that range. Within 1.5 eV of the Fermi level it is lowest (0.16) at +0.20 eV."]}, "run_times": {"this_property": ["Our DFT code, r²SCAN single point with density of states (12 atoms, 180 k-points, 1,008-point k-mesh for the density of states): 1.7 min on 16 vCPUs (AMD EPYC)."]}}